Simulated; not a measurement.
{"formula": "Sb2O2Se", "space_group": "I4/mmm", "property": "phonon spectrum", "method": {"name": "harmonic phonons by finite displacements in r²SCAN", "program": "Our DFT code for the forces and phonopy 4.13 for the interpolation, with our own scripts for the force constants and sums", "known_error": "In our tests of r²SCAN, 11 of 136 crystals with a measured structure had an imaginary mode, and in 7 crystals whose lowest mode was at 20i to 73i cm⁻¹, VASP's lay within 9 cm⁻¹ of it."}, "notes": ["The force constants are from frozen waves at 4 distinct wavevectors, on a superlattice that is at least 7 Å across.", "The zone's boundary is listed only where a wave doubles the cell.", "The dispersion's lines are in the reciprocal axes of the conventional cell, and run from Γ up to the wave that doubles the primitive cell. A point with * is interpolated, which is least sure for the lowest branches, and can make a real mode imaginary. On a superlattice under 10 Å across, a low mode with * can be off by half or more, as one was in our test of HfVGe. Without the LO–TO splitting, its longitudinal modes may be too low at ζ = 0, and any interpolated point is less sure.", "A negative frequency is an imaginary one.", "Wavevectors q are in the reciprocal axes of the conventional cell.", "The values leave out spin–orbit coupling."], "caution": "Some of these results are doubtful; see the notes after them.", "values": {"has_imaginary_modes": true, "most_imaginary_frequency_cm-1": -110, "most_imaginary_at": "Γ", "highest_frequency_cm-1": 520, "optical_frequencies_at_gamma_cm-1": [-110, -110, -79, -24, -24, 202, 202, 217, 352, 355, 420, 420], "frequencies_at_zone_boundary_cm-1": {"q = (0, 0, 1)": [-92, -92, -41, -41, 91, 91, 95, 128, 205, 205, 210, 348, 413, 413, 520], "q = (1/2, 1/2, 0)": [-81, 25, 50, 100, 108, 117, 125, 178, 185, 197, 205, 268, 275, 427, 458], "q = (1/2, 0, 1/2)": [-76, -68, -15, 68, 73, 104, 109, 157, 182, 307, 330, 334, 346, 358, 388]}, "dispersion_cm-1": {"(ζ, 0, 0)": {"ζ = 0": [-110, -110, -79, -24, -24, 0, 0, 0, 202, 202, 217, 352, 355, 420, 420], "ζ = 1/4*": [-75, -70, -51, -32, 74, 92, 108, 113, 175, 251, 265, 318, 333, 400, 410], "ζ = 1/2*": [-70, -68, -17, 67, 72, 109, 116, 152, 182, 289, 339, 342, 347, 365, 378], "ζ = 3/4*": [-61, -51, 32, 49, 100, 100, 110, 144, 177, 253, 271, 324, 397, 407, 458], "ζ = 1": [-92, -92, -41, -41, 91, 91, 95, 128, 205, 205, 210, 348, 413, 413, 520]}, "(ζ, ζ, 0)": {"ζ = 0": [-110, -110, -79, -24, -24, 0, 0, 0, 202, 202, 217, 352, 355, 420, 420], "ζ = 1/8*": [-83, -66, -55, 16, 59, 64, 72, 81, 194, 196, 253, 335, 338, 399, 426], "ζ = 1/4*": [-96, 17, 34, 92, 103, 113, 122, 128, 179, 196, 296, 306, 336, 355, 433], "ζ = 3/8*": [-72, -58, 57, 98, 105, 121, 127, 172, 191, 193, 247, 274, 281, 431, 432], "ζ = 1/2": [-81, 25, 50, 100, 108, 117, 125, 178, 185, 197, 205, 268, 275, 427, 458]}, "(0, 0, ζ)": {"ζ = 0": [-110, -110, -79, -24, -24, 0, 0, 0, 202, 202, 217, 352, 355, 420, 420], "ζ = 1/4*": [-106, -106, -33, -33, -21, 36, 36, 36, 202, 202, 203, 352, 388, 419, 419], "ζ = 1/2*": [-99, -99, -38, -38, 63, 63, 66, 102, 192, 203, 203, 350, 417, 417, 450], "ζ = 3/4*": [-94, -94, -40, -40, 83, 83, 87, 125, 202, 204, 204, 349, 414, 414, 501], "ζ = 1": [-92, -92, -41, -41, 91, 91, 95, 128, 205, 205, 210, 348, 413, 413, 520]}}, "density_of_states": {"bin_width_cm-1": 40, "percent_of_modes": [2, 8, 19, 7, 9, 5, 4, 8, 7, 5, 8, 2, 0], "percent_imaginary": 15.6}, "mean_frequency_cm-1": null, "zero_point_energy_meV_per_atom": null, "vibrational_entropy_J_per_K_mol_atoms": null, "isochoric_heat_capacity_J_per_K_mol_atoms": null}, "structure": {"cell": {"a": 3.783, "c": 11.847}, "sites": [["Sb", "4e", 0, 0, 0.3529], ["O", "4d", 0, 0.5, 0.25], ["Se", "2a", 0, 0, 0]], "relaxed_in": "r²SCAN", "starting_structure": "a guess, made by putting other elements into another crystal's structure, and relaxing or resizing it with learned potentials"}, "ground_state": {"method": "r²SCAN", "program": "our DFT code", "energy_above_hull_meV_per_atom": 160, "magnetic_order": "none"}, "notes_on_the_results": {"notes": ["With so small a gap the electrons are smeared by 0.15 eV, as a metal's are, which can put some of them across it.", "The band gap in r²SCAN is too small for Born charges, so the LO–TO splitting is left out near Γ, and the top of each band of modes may be too low. So may the highest frequency, and any gap between the bands may be too wide or not be real.", "There are imaginary modes at 4 of the 4 wavevectors that were calculated. The lowest calculated mode is 110i cm⁻¹ at Γ. It has 52% of its kinetic energy on Se, 31% on Sb and 17% on O, and moves the atoms mostly perpendicular to c. Se moves furthest. So the crystal would distort at 0 K, unless zero-point motion prevents it. Heat can make such a structure stable, which harmonic phonons can't show.", "The sums over the modes don't count as values, since they need every mode to be real. With every imaginary mode, which is 15.6% of all, taken as a real one of the same size, the sums over the zone give a mean frequency of 190 cm⁻¹, a zero-point energy of 35.4 meV per atom, and at 298 K an entropy of 35.5 and a heat capacity of 22.7 J/(K·mol of atoms).", "The remaining notes are on the crystal's structure and ground state.", "In r²SCAN, a gap as narrow as this crystal's is often half the real one, or less."]}, "run_times": {"this_property": ["Our DFT code, r²SCAN single point (5 atoms, 1,176 k-points): 17 s on 4 vCPUs (Intel Xeon).", "Our DFT code, r²SCAN single point, 17 runs: from 8 s (5 atoms, 1,176 k-points) to 39 s (10 atoms, 588 k-points) on 16 vCPUs, summing to 5.8 min.", "phonopy, phonon spectrum and thermal properties from given force constants (5 atoms): 2 s on 4 vCPUs (Intel Xeon).", "phonopy, phonon density of states from given force constants (5 atoms): 1 s on 4 vCPUs (Intel Xeon).", "phonopy, phonon dispersion from given force constants (5 atoms): 1 s on 4 vCPUs (Intel Xeon).", "Together these used 93 vCPU-minutes."]}}